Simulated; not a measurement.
{"material": "P6₃/mmc Ti₂AlC(0001) on I-42m Ag₂ZnSnS₄(103)", "family": "metals on semiconductors and insulators", "design": {"substrate": "Ag2ZnSnS4", "film": "Ti2AlC", "fit": 1}, "method": "One abrupt interface between two stoichiometric slabs in vacuum, at 0 K, with the film strained to the substrate. Indices are on the axes of each space group's standard setting. Each crystal was relaxed beforehand in r²SCAN+rVV10 in VASP. The learned potential PET-MAD ranked its faces and endings, and with D3 chose the arrangement, and but for magnetic metals and some other magnets set the film's thinning and inner displacements and each slab's far face, which DFT holds as they are. r²SCAN+rVV10 in our DFT code (PAW, 480 eV, dipole correction) relaxed up to 6 Å on each side of the interface, and the same atoms of each slab alone, for up to three pairs of endings. The values are those of the pair with the highest work of separation less the cost of its two cuts, which is the potential's less what the bare slabs gain in DFT. Band edges are those of the unstrained bulk crystals in HSE06, plus any spin–orbit shift from r²SCAN in VASP, lined up by the atoms' potentials in each slab's middle, and followed to the interface along any field there.", "check_against_measurements": {"summary": "The barriers were compared with published measurements on 249 pairs, whatever face was measured and with a pair's two barriers related by its measured gap, and were 0.45 eV off for electrons and 0.53 for holes (root mean square), with the largest misses on wide gaps. Their differences between two substrates under one metal beat predicting none, though for electrons only narrowly without the gaps of over 5 eV, but those between two metals on one substrate didn't: they were 0.44 eV off against 0.38, though 70% of those measured at 0.2 eV or more had the right sign. The works were compared with those of 62 pairs, mostly from liquid drops on ceramics or glass and then raised by 28% (the median by which the solid metals' calculated surface energies exceed their liquids' measured surface tensions), and were 0.76 J/m² too high on average, most of all on nitrides, SiC and diamond, and their differences were worse than predicting none (1.04 against 0.54 J/m²). The dipole is unchecked. Where two metals' barriers were calculated to differ by 0.65 eV or more, the measured difference was typically a third of that, so a ranking of metals is the calculation's, and may not hold in real contacts. The 25 electron barriers that were calculated at 0.6 eV or less, with 1.5 eV or more for holes, were 0.5 eV too low on average. About a fifth of the library was added after this comparison: most of its magnets, ordered alloys and semimetals, every crystal of over 24 atoms, and those with Pr, Nd or a noble gas. Eleven electron barriers with those metals, seven of them Cr's, were then 0.77 eV off, or 0.43 without Cr on BN, which was 2.2 eV too low. Three more were stopped unfinished.", "properties": {"electron barrier": {"bar": "missed, with an error in a change of substrate of 0.63 eV, against a bar of 0.40 and 1.31 for predicting no change", "least_change_taken_as_resolved": "0.65 eV"}, "hole barrier": {"bar": "missed, with an error in a change of substrate of 0.80 eV, against a bar of 0.40 and 1.71 for predicting no change", "least_change_taken_as_resolved": "0.8 eV"}}, "failed": {"a barrier's change between two metals on one substrate": "an error of 0.44 eV, against a bar of 0.40 and 0.38 for predicting no change", "work of separation": "an error in a change of 1.04 J/m², against a bar of 0.45 and 0.54 for predicting no change"}}, "known_limit": "Against measurements of liquid metals on crystals with a gap, this method's works of separation did worse than predicting no change. They are those of ideal, clean faces, and can be many times the measured ones, above all on diamond, SiC and nitrides. Our DFT code often warns that a k-mesh, which is shifted off Γ, lacks the crystal's symmetry. For 107 bulk crystals with that warning, the HSE06 gaps were within 0.1 eV of VASP's. Its effect on the slabs is untested.", "warnings": ["Nothing tests how far the two crystals would react in time, or whether this interface could be grown. Other faces, endings or oxygen contents can give very different values."], "caution": "Some of these results are doubtful; see the notes after them.", "substrate": {"formula": "Ag2ZnSnS4", "space_group": "I-42m", "lattice_lengths_A": [5.451, 5.451, 12.152], "face": "(103)", "cells_in_the_ending": 1, "outer_planes_before_relaxing": "SnS, S at 0.6 Å, Ag at 1.1 Å, S at 1.6 Å", "on_the_relaxed_bare_face": "each element's outermost atom lies at a depth of 0.0 Å for S, 0.9 Å for Sn, 1.6 Å for Ag and 1.8 Å for Zn", "hse06_gap_eV": 1.32, "r2scan_rvv10_gap_without_spin_orbit_coupling_eV": 0.64, "spin_orbit_coupling_included": true, "bare_ionisation_energy_eV": 6.16, "bare_electron_affinity_eV": 4.83}, "film": {"formula": "Ti2AlC", "space_group": "P6_3/mmc", "lattice_lengths_A": [3.052, 3.052, 13.682], "face": "(0001)", "cells_in_the_ending": 1, "outer_planes_before_relaxing": "Ti, C at 1.1 Å, Ti at 2.3 Å", "on_the_relaxed_bare_face": "each element's outermost atom lies at a depth of 0.0 Å for Ti, 1.1 Å for C and 4.6 Å for Al", "note": "The lattice lengths are the unstrained crystal's, and the bare levels the strained film's.", "bare_work_function_eV": 4.81}, "fit": "7 cells of Ti₂AlC(0001) on 1 of Ag₂ZnSnS₄(103), with [1-100] along [010], in 55.5 Å² and 112 atoms; the film is strained by +3.1% and −4.6% in the plane and +0.6% along its normal", "values": {"electron_barrier_eV": 0.92, "hole_barrier_eV": 0.41, "work_of_separation_J_per_m2": 3.72, "shortest_distance_across_A": 2.34, "interface_dipole_eV": -0.94}, "standard_errors": {"work_of_separation_J_per_m2": 0.07, "electron_barrier_eV": 0.47, "hole_barrier_eV": 0.47, "interface_dipole_eV": 0.5, "shortest_distance_across_A": 0.03}, "definitions": {"electron_barrier_eV": "The substrate's conduction edge less the Fermi level.", "hole_barrier_eV": "The Fermi level less the substrate's valence edge.", "work_of_separation_J_per_m2": "The energy to part the interface into two relaxed slabs, with the film still strained.", "shortest_distance_across_A": "The shortest distance between an atom of the substrate and one of the film.", "interface_dipole_eV": "How far joining raises the film's levels against the substrate's, from where a common vacuum level puts them.", "standard_errors": "Rough allowances for tied endings, a field in a slab, charge in r²SCAN's bands or a semimetal's gap on the k-mesh. They aren't statistical, and leave out the method's own error."}, "search": ["the learned potential PET-MAD, with D3's dispersion, relaxed 64 placings of 4 pairs of endings, and has a work of separation of 3.94 J/m² for this one", "Ag₂ZnSnS₄ ends, before relaxing and in one cell of its face, in SnS, S at 0.6 Å, Ag at 1.1 Å, S at 1.6 Å", "Ti₂AlC ends, before relaxing and in one cell of its face, in Ti, C at 1.1 Å, Ti at 2.3 Å"], "other_endings": ["in the same DFT with Ag₂ZnSnS₄ ending in Ag, S at 0.5 Å, Zn at 0.8 Å, S at 1.1 Å, which ranks 0.13 J/m² behind: electron barrier 0.07 eV, hole barrier 1.25 eV, dipole −0.01 eV and work of separation 3.59 J/m², with a bare ionisation energy of 6.08 eV for Ag₂ZnSnS₄ and Ti–S nearest across (its joined cell's furthest atom, of Ag, moved 2.64 Å; less sure, for charge in r²SCAN's own bands, a rearranged joined cell and the start of a reaction or of mixing)", "another pair of endings ties with the first, in this ranking or in the potential's alone, so its values could have come first"], "bonding": "shortest distance across 2.34 Å (Ti–S, the film's atom first); contacts within 1.17 times their covalent radii and 0.7 Å of both atoms' shortest: Ti–S 16.2 per nm² at 2.34–2.60 Å, Ti–Sn 5.4 per nm² at 2.69–3.13 Å, Ti–Ag 3.6 per nm² at 2.77–2.81 Å", "structure": {"cell_A": [[5.451, 0.0, 0.0], [-2.725, 10.186, 0.0], [0.0, 0.0, 48.0]], "symbols": "Ag S Zn S Ag S Sn S Ag S Zn S Ag S Sn S Ag S Zn S Ag S Sn S Ag S Zn S Ag S Sn S Ag S Zn S Ag S Sn S Ag S Zn S Ag S Sn S Ag S Zn S Ag S Sn S Al Ti C Ti Al Ti C Ti Al Ti C Ti Al Ti C Ti Al Ti C Ti Al Ti C Ti Al Ti C Ti Al Ti C Ti Al Ti C Ti Al Ti C Ti Al Ti C Ti Al Ti C Ti Al Ti C Ti Al Ti C Ti", "substrate_atoms": 56, "positions_from_the_learned_potential_A": [[2.62, 3.3, 7.17], [1.03, 1.69, 6.57], [-0.5, 10.04, 7.42], [-1.35, 8.09, 6.89], [0.08, 6.88, 8.3], [4.27, 4.33, 8.45], [-0.1, 2.15, 8.68], [4.02, 0.12, 8.9], [3.09, 8.37, 9.17], [1.57, 6.3, 10.07], [2.74, 4.3, 10.27], [1.41, 2.41, 10.58], [2.74, 0.29, 11.07], [-1.4, 8.45, 11.62], [0.0, 6.5, 11.91], [4.05, 4.54, 12.2], [0.0, 2.5, 12.72], [4.12, 0.4, 13.2], [2.73, 8.68, 13.53], [1.4, 6.78, 13.86], [2.73, 4.69, 14.35], [1.33, 2.64, 14.87], [2.73, 0.69, 15.16], [-1.4, 8.92, 15.45], [0.0, 6.87, 15.97], [4.12, 4.77, 16.45], [0.0, 2.87, 16.78], [4.12, 0.97, 17.11], [2.73, 9.06, 17.6], [1.33, 7.02, 18.12], [2.73, 5.06, 18.41], [1.33, 3.11, 18.7], [2.73, 1.06, 19.22], [-1.33, 9.15, 19.7], [0.0, 7.25, 20.03], [-1.33, 5.35, 20.37], [0.0, 3.25, 20.85], [4.05, 1.2, 21.37], [2.73, 9.44, 21.66], [1.33, 7.48, 21.95], [2.73, 5.44, 22.47], [1.4, 3.34, 22.96], [2.81, 1.55, 23.34], [-1.37, 9.86, 23.65], [-0.36, 7.62, 23.89], [-1.32, 5.45, 24.56], [0.39, 3.76, 25.18], [4.07, 1.91, 25.34], [2.63, 9.99, 25.82], [1.52, 7.66, 25.69], [2.39, 5.47, 25.97], [0.12, 3.63, 28.33], [3.39, 1.52, 27.74], [-1.79, 9.79, 28.25], [0.58, 7.73, 27.84], [2.82, 5.43, 28.3], [0.15, 0.91, 41.43], [4.64, 2.36, 39.18], [3.73, 0.91, 38.02], [0.09, 0.91, 36.87], [4.6, 2.37, 34.61], [0.08, 0.92, 32.36], [3.73, 0.89, 31.22], [4.65, 2.35, 30.06], [0.15, 3.82, 41.43], [-0.81, 5.27, 39.18], [3.73, 3.82, 38.02], [0.09, 3.82, 36.87], [-0.85, 5.28, 34.61], [0.09, 3.83, 32.33], [3.74, 3.82, 31.14], [-0.83, 5.27, 29.93], [2.88, 2.36, 41.43], [1.92, 3.82, 39.18], [1.0, 2.36, 38.02], [2.81, 2.36, 36.87], [1.88, 3.82, 34.61], [2.81, 2.38, 32.32], [1.0, 2.35, 31.19], [1.88, 3.82, 29.95], [0.15, 6.73, 41.43], [-0.81, 8.18, 39.18], [-1.72, 6.73, 38.02], [0.09, 6.73, 36.87], [-0.85, 8.19, 34.61], [0.08, 6.71, 32.33], [-1.71, 6.74, 31.18], [-0.8, 8.23, 30.06], [2.88, 5.27, 41.43], [1.92, 6.73, 39.18], [1.0, 5.27, 38.02], [2.81, 5.27, 36.87], [1.88, 6.73, 34.61], [2.83, 5.26, 32.33], [1.01, 5.26, 31.15], [1.93, 6.74, 30.1], [0.15, 9.64, 41.43], [1.92, 0.91, 39.18], [-1.72, 9.64, 38.02], [0.09, 9.64, 36.87], [1.88, 0.91, 34.61], [0.09, 9.64, 32.37], [-1.72, 9.65, 31.27], [1.94, 0.89, 30.05], [2.88, 8.18, 41.43], [1.92, 9.64, 39.18], [1.0, 8.18, 38.02], [2.81, 8.18, 36.87], [1.88, 9.64, 34.61], [2.8, 8.18, 32.36], [1.0, 8.19, 31.23], [1.94, 9.64, 30.01]], "relaxed_positions_A": [[2.62, 3.3, 7.17], [1.03, 1.69, 6.57], [-0.5, 10.04, 7.42], [-1.35, 8.09, 6.89], [0.08, 6.88, 8.3], [4.27, 4.33, 8.45], [-0.1, 2.15, 8.68], [4.02, 0.12, 8.9], [3.09, 8.37, 9.17], [1.57, 6.3, 10.07], [2.74, 4.3, 10.27], [1.41, 2.41, 10.58], [2.74, 0.29, 11.07], [-1.4, 8.45, 11.62], [0.0, 6.5, 11.91], [4.05, 4.54, 12.2], [0.0, 2.5, 12.72], [4.12, 0.4, 13.2], [2.73, 8.68, 13.53], [1.4, 6.78, 13.86], [2.73, 4.69, 14.35], [1.33, 2.64, 14.87], [2.73, 0.69, 15.16], [-1.4, 8.92, 15.45], [0.0, 6.87, 15.97], [4.12, 4.77, 16.45], [0.0, 2.87, 16.78], [4.12, 0.97, 17.11], [2.73, 9.06, 17.6], [1.33, 7.02, 18.12], [2.73, 5.06, 18.41], [1.33, 3.11, 18.7], [2.73, 1.06, 19.22], [-1.33, 9.15, 19.7], [0.0, 7.25, 20.03], [-1.33, 5.35, 20.37], [0.0, 3.25, 20.85], [4.05, 1.2, 21.37], [2.73, 9.44, 21.66], [1.33, 7.48, 21.95], [2.73, 5.44, 22.47], [1.4, 3.34, 22.96], [2.82, 1.56, 23.32], [-1.37, 9.88, 23.66], [-0.32, 7.67, 23.9], [-1.3, 5.51, 24.56], [0.4, 3.8, 25.17], [4.05, 1.98, 25.34], [2.61, 10.07, 25.77], [1.56, 7.72, 25.71], [2.41, 5.5, 25.97], [0.11, 3.61, 28.33], [3.44, 1.43, 27.74], [-1.8, 9.8, 28.26], [0.61, 7.81, 27.86], [2.79, 5.45, 28.3], [0.11, 0.88, 41.45], [4.6, 2.34, 39.21], [3.68, 0.89, 38.04], [0.04, 0.89, 36.89], [4.56, 2.35, 34.63], [0.08, 0.9, 32.37], [3.72, 0.88, 31.24], [4.65, 2.33, 30.06], [0.11, 3.8, 41.45], [-0.85, 5.25, 39.21], [3.68, 3.8, 38.04], [0.04, 3.8, 36.89], [-0.89, 5.26, 34.63], [0.09, 3.81, 32.35], [3.73, 3.8, 31.15], [-0.85, 5.24, 29.96], [2.83, 2.34, 41.45], [1.87, 3.8, 39.21], [0.96, 2.34, 38.04], [2.77, 2.34, 36.89], [1.83, 3.8, 34.63], [2.8, 2.36, 32.34], [1.0, 2.34, 31.18], [1.88, 3.81, 29.96], [0.11, 6.71, 41.45], [-0.85, 8.16, 39.21], [-1.77, 6.71, 38.04], [0.04, 6.71, 36.89], [-0.89, 8.17, 34.63], [0.07, 6.69, 32.34], [-1.73, 6.71, 31.19], [-0.85, 8.22, 30.08], [2.83, 5.25, 41.45], [1.87, 6.71, 39.21], [0.96, 5.25, 38.04], [2.77, 5.25, 36.89], [1.83, 6.71, 34.63], [2.81, 5.23, 32.34], [1.0, 5.25, 31.16], [1.92, 6.72, 30.11], [0.11, 9.62, 41.45], [1.87, 0.89, 39.21], [-1.77, 9.62, 38.04], [0.04, 9.62, 36.89], [1.83, 0.89, 34.63], [0.08, 9.62, 32.38], [-1.74, 9.64, 31.27], [1.94, 0.86, 30.05], [2.83, 8.16, 41.45], [1.87, 9.62, 39.21], [0.96, 8.16, 38.04], [2.77, 8.16, 36.89], [1.83, 9.62, 34.63], [2.8, 8.16, 32.38], [0.98, 8.18, 31.24], [1.93, 9.62, 30.04]], "largest_force_eV_per_A": 0.039}, "notes_on_the_results": {"warnings": ["The Fermi level has reached r²SCAN's own valence band, whose carriers hold it back, so the barriers are less sure. The edges are read just behind the relaxed atoms.", "The joined cell has rearranged, moving an atom of S in Ag₂ZnSnS₄ by 2.0 Å, and another search could end elsewhere.", "The crystals have begun to react or mix, and the values include that. These atoms have lost at least half of their shortest bonds to their own crystal, and are bonded to the other: 2 S of Ag₂ZnSnS₄ (from Sn to Ti) and 1 Sn of Ag₂ZnSnS₄ (from S to Ti)."]}, "run_times": ["structure search with the learned potential PET-MAD and D3 (112 atoms): 195 s on 16 vCPUs (Intel Xeon).", "r²SCAN+rVV10 potentials and edges of a bulk crystal in our DFT code (8 atoms): 5 s on 16 vCPUs (AMD EPYC).", "HSE06 band edges of a bulk crystal in our DFT code (8 atoms): 12 s on 16 vCPUs (AMD EPYC).", "r²SCAN+rVV10 relaxation of a slab in our DFT code, 5 runs (56 to 112 atoms): 66 to 347 s each on 16 vCPUs (Intel Xeon).", "r²SCAN+rVV10 single point of a slab in our DFT code, 5 runs (56 to 112 atoms): 61 to 420 s each on 16 vCPUs (Intel Xeon)."]}